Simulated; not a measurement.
{"property": "how strain changes a point defect's energies", "host": "wurtzite ZnO", "formula": "ZnO", "defect": "a vacancy of O paired with a vacancy of O", "symbol": "v_O–v_O", "method": "Plane-wave PAW DFT, in a supercell of 140 sites with one k-point away from Γ, Gaussian smearing of 0.01 eV and no symmetry, at 0 K and without vibrations, dispersion or spin–orbit coupling. Each charge starts from its own lowest site, structure and spin, which a search of many sites, rebonded shapes and random moves had found in r²SCAN and HSE06, without strain and with an older build. HSE06 relaxed the atoms to 0.005 eV/Å without strain, and to 0.01 at each strain of the series. DD-r²SCAN and r²SCAN each moved the atoms again, without strain. Each method has its own lattice and elastic constants, and its cutoff's middle is 510 eV in HSE06, 570 eV in DD-r²SCAN and 570 eV in r²SCAN. DD-r²SCAN is a dielectric-dependent global hybrid on r²SCAN, whose 23.1% of exact exchange is the inverse of r²SCAN's optical permittivity. Each relaxed cell was searched for lower electronic states. A strained one starts from the unstrained structure and magnetic order, so another form may come lower under strain. Dipoles come from the stress less the perfect supercell's, averaged over the defect's own symmetry. Charged formation energies have Kumagai and Oba's correction, with r²SCAN's static permittivity and its slope in the strain. Their dipoles take the band edge's own slope, in place of the program's estimated offset.", "known_error": "Against measurements, and as a share of their mean size, HSE06 missed the volumes of 12 dopants in Si, Ge, GaAs and diamond by 20% on average, the pressure shifts of 16 levels in Si, Ge, GaAs and InP by 19%, and the traceless dipoles of 6 defects in Si and diamond by 26%, with every clear sign right. Most of those levels' shifts are largely the band's own. No other host was checked, and so no oxide or nitride.", "definitions": "Strain and stress are positive in tension. The conventional cell's a lies along x and its b in the plane of x and y, and tensors are listed as xx, yy, zz, yz, xz and xy. The elastic dipole is minus the formation energy's slope in the strain, with the atoms' chemical potentials fixed. The relaxation volume is that energy's slope in the pressure, where 1 Å³ is 6.24 meV/GPa. It's the crystal's change of volume at a fixed number of sites. An atom's listed neighbours are only its nearest, and may leave out bonds that are over about a tenth longer. So these volumes and the series leave out the new site that a vacancy's atom may take elsewhere, which its formation volume and enthalpy would include. A charged defect's values depend on where its electrons go, and have the Fermi level tied to the valence band's top unless they name the conduction band. Where a strain splits either edge, dipoles and slopes take its mean, while the series takes the highest valence state and the lowest conduction one. Under biaxial strain the crystal is a film on the named plane with a free face, and under uniaxial stress a bar along the named direction with free sides, both by linear elasticity. Slopes are for the printed orientation under each equivalent plane or direction. The series takes at each sign the one that lowers the energy most, as if the defect could turn. Each charge is oriented and turned by itself, so the difference of two charges' printed slopes needn't be a level's. The values hold only for the printed form and its copies under the host's symmetry. Any form on an unlike site or along an unlike bond (basal instead of along c, or the reverse) wasn't strained, though it can lie close in energy and have slopes of the other sign.", "notes": ["At the charge 0: In the search this pair lay above its separated parts at every Fermi level, so it isn't bound, and would last only while they can't move.", "By the search it can also take the charge +4, at which it wasn't strained.", "At a biaxial strain of +2% in HSE06, the charge 0 may have changed its form, as an atom moved 0.39 Å."], "host_crystal": {"space_group": "P6_3mc", "a_b_c_Å": {"HSE06": [3.249, 3.249, 5.221], "DD-r²SCAN": [3.226, 3.226, 5.176], "r²SCAN": [3.236, 3.236, 5.211]}, "volume_per_atom_Å3": {"HSE06": 11.94, "DD-r²SCAN": 11.66, "r²SCAN": 11.81}, "bulk_modulus_GPa": {"HSE06": 145, "DD-r²SCAN": 158, "r²SCAN": 150}, "elastic_constants_in_HSE06_GPa": {"C11": 213, "C12": 121, "C13": 105, "C33": 219, "C44": 43, "C66": 46}, "band_gap_eV": {"HSE06": 2.52, "DD-r²SCAN": 3.41, "r²SCAN": 1.26}, "gap_under_pressure_meV_per_GPa": {"HSE06": 16.1, "DD-r²SCAN": 15.4, "r²SCAN": 10.3}, "dipole_to_add_per_unit_charge_for_the_conduction_band_in_HSE06_eV": [1.6, 1.6, 3.6, 0.0, 0.0, 0.0]}, "states": [{"charge": 2, "net_spin_μB": 0, "structure_in_HSE06": {"point_group_within_0.1_Å": "1", "in_words": "A site of O, which in the perfect crystal has 4 neighbours at a mean 1.98 Å, is empty, with 4 Zn at 2.44 to 2.54 Å from its middle. A site of O, which in the perfect crystal has 4 neighbours at a mean 1.98 Å, is empty, with 1 Zn at 1.52 Å, 2 Zn at 1.83 to 1.84 Å and 1 Zn at 2.02 Å from its middle. The host's other largest moves are Zn by 0.60 Å, Zn by 0.55 Å, Zn by 0.47 Å and Zn by 0.46 Å.", "nearest_atoms_Å": ["Zn 0.60 -0.94 0.62", "Zn 1.61 1.73 0.60", "Zn 1.61 -0.01 -1.84", "Zn 3.31 -0.94 0.62", "Zn -1.63 2.32 0.77", "Zn -3.64 -1.17 0.77", "Zn -1.63 0.00 -2.54"]}, "elastic_dipole_eV": {"HSE06": [8.5, 6.4, 3.6, 0.0, 1.0, -1.1], "DD-r²SCAN": [8.0, 5.9, 3.1, 0.0, 1.0, -1.1], "r²SCAN": [7.0, 4.7, 2.3, 0.0, 1.0, -1.1]}, "relaxation_volume_Å3": {"HSE06": 6.7, "DD-r²SCAN": 5.7, "r²SCAN": 4.9}, "relaxation_volume_with_the_Fermi_level_at_the_conduction_band_Å3": {"HSE06": 11.9, "DD-r²SCAN": 10.6, "r²SCAN": 8.2}, "slopes_of_the_formation_energy": {"meV_per_%_of_biaxial_strain": {"(0 0 1)": {"HSE06": -114, "DD-r²SCAN": -107, "r²SCAN": -93}}, "meV_per_%_of_strain_under_uniaxial_stress": {"[1 0 0]": {"HSE06": -47, "DD-r²SCAN": -44, "r²SCAN": -41}, "[1 1 0]": {"HSE06": -12, "DD-r²SCAN": -8, "r²SCAN": -3}, "[0 1 0]": {"HSE06": -38, "DD-r²SCAN": -35, "r²SCAN": -30}}}}, {"charge": 0, "net_spin_μB": 0, "structure_in_HSE06": {"point_group_within_0.1_Å": "m", "in_words": "A site of O, which in the perfect crystal has 4 neighbours at a mean 1.98 Å, is empty, with 3 Zn at 1.73 to 1.78 Å and 1 Zn at 2.01 Å from its middle. A site of O, which in the perfect crystal has 4 neighbours at a mean 1.98 Å, is empty, with 4 Zn at 1.78 to 1.83 Å from its middle.", "nearest_atoms_Å": ["Zn 0.00 0.70 1.86", "Zn 1.46 -1.77 1.89", "Zn -1.46 -1.77 1.89", "Zn 1.47 1.78 -0.72", "Zn -1.47 1.77 -0.73", "Zn 0.00 -0.75 -0.69", "Zn 0.00 0.95 -3.13"]}, "elastic_dipole_eV": {"HSE06": [-14.0, -14.3, -12.0, -0.3, 0.0, 0.0], "DD-r²SCAN": [-16.0, -16.3, -14.1, -0.3, 0.0, 0.0], "r²SCAN": [-17.6, -18.1, -15.5, -0.4, 0.0, 0.0]}, "relaxation_volume_Å3": {"HSE06": -14.8, "DD-r²SCAN": -15.6, "r²SCAN": -18.2}, "slopes_of_the_formation_energy": {"meV_per_%_of_biaxial_strain": {"(0 0 1)": {"HSE06": 167, "DD-r²SCAN": 178, "r²SCAN": 200}}, "meV_per_%_of_strain_under_uniaxial_stress": {"[1 0 0]": {"HSE06": 45, "DD-r²SCAN": 47, "r²SCAN": 49}, "[1 1 0], [0 1 0]": {"HSE06": 48, "DD-r²SCAN": 50, "r²SCAN": 55}}}}], "levels": [{"transition": "(+2/0)", "notes": ["These charges' lowest forms are different centres, on unlike sites, along unlike axes or with their parts exchanged. So this level and its shifts hold only if the defect can move from one to the other."], "above_the_valence_band_eV": {"HSE06": 1.9, "DD-r²SCAN": 2.22, "r²SCAN": 0.85}, "growth_of_its_distance_from_the_valence_band_meV_per_GPa": {"HSE06": -67, "DD-r²SCAN": -66, "r²SCAN": -72}, "growth_of_its_distance_from_the_conduction_band_meV_per_GPa": {"HSE06": 83, "DD-r²SCAN": 82, "r²SCAN": 82}}], "agreement_of_the_methods": "Each of the defect's volumes and slopes has 3 methods. Of the 12 that aren't close to zero, they agree on every sign, and their range is a median 17% of the largest size. They agree on the order of the charges' volumes.", "series_in_HSE06": {"hydrostatic_pressure": {"volume_change_%": [-1.5, 0.0, 1.5], "pressure_GPa": [2.25, 0.0, -2.1], "band_gap_eV": [2.559, 2.524, 2.489], "charge_+2": {"change_in_formation_energy_meV": [78, 0, -98], "the_same_at_the_conduction_band_meV": [148, 0, -168], "mean_distance_from_an_empty_site_of_O_to_its_neighbours_Å": [2.111, 2.143, 2.175]}, "charge_0": {"change_in_formation_energy_meV": [-218, 0, 184], "mean_distance_from_an_empty_site_of_O_to_its_neighbours_Å": [1.783, 1.812, 1.842]}, "(+2/0)_between_different_centres_above_the_valence_band_eV": [1.752, 1.9, 2.041]}, "biaxial_strain_on_(0 0 1)": {"strain_%": [-2.0, -1.0, 0.0, 1.0, 2.0], "stress_GPa": [-4.88, -2.39, 0.0, 2.27, 4.43], "volume_change_per_unit_strain": 1.04, "band_gap_eV": [2.508, 2.519, 2.524, 2.523, 2.516], "rise_of_the_valence_top_beyond_its_mean_slope_meV": [2, 1, 0, 1, 3], "charge_+2": {"change_in_formation_energy_meV": [177, 102, 0, -128, -284], "the_same_at_the_conduction_band_meV": [145, 91, 0, -130, -301], "mean_distance_from_an_empty_site_of_O_to_its_neighbours_Å": [2.101, 2.12, 2.143, 2.166, 2.191]}, "charge_0": {"change_in_formation_energy_meV": [-386, -182, 0, 147, 250], "mean_distance_from_an_empty_site_of_O_to_its_neighbours_Å": [1.788, 1.798, 1.812, 1.833, 1.866]}, "(+2/0)_between_different_centres_above_the_valence_band_eV": [1.618, 1.758, 1.9, 2.037, 2.167]}, "uniaxial_stress_along_[1 0 0]_unless_another_is_named": {"strain_%": [-1.0, 0.0, 1.0], "stress_GPa": [-1.33, 0.0, 1.3], "volume_change_per_unit_strain": 0.29, "band_gap_eV": [2.506, 2.524, 2.507], "rise_of_the_valence_top_beyond_its_mean_slope_meV": [17, 0, 16], "charge_+2": {"direction": ["[1 1 0]", null, "[1 0 0]"], "change_in_formation_energy_meV": [42, 0, -16], "the_same_at_the_conduction_band_meV": [5, 0, -50], "mean_distance_from_an_empty_site_of_O_to_its_neighbours_Å": [2.136, 2.143, 2.147]}, "charge_0": {"direction": ["[1 1 0]", null, "[1 0 0]"], "change_in_formation_energy_meV": [-50, 0, 44], "mean_distance_from_an_empty_site_of_O_to_its_neighbours_Å": [1.808, 1.812, 1.818]}, "(+2/0)_between_different_centres_above_the_valence_band_eV": [1.854, 1.9, 1.93]}}, "run_times": ["HSE06 relaxation and search for lower states of the perfect supercell, in the DFT code (140 atoms): 24 s on one H200.", "HSE06 relaxation and search for lower states, in the DFT code, 2 runs (138 atoms): 28 to 30 s each on one H200.", "HSE06 relaxations and searches for lower states under strain of the perfect supercell, in the DFT code (140 atoms): 40 s on one H100.", "HSE06 relaxations and searches for lower states under strain of the perfect supercell, in the DFT code, 3 runs (140 atoms): 40 to 72 s each on one H200.", "HSE06 relaxations and searches for lower states under strain, in the DFT code, 2 runs (138 atoms): 139 to 221 s each on one H200.", "DD-r²SCAN relaxation and search for lower states of the perfect supercell, in the DFT code (140 atoms): 31 s on one H200.", "DD-r²SCAN relaxation and search for lower states, in the DFT code, 2 runs (138 atoms): 37 to 39 s each on one H200.", "r²SCAN relaxation and search for lower states of the perfect supercell, in the DFT code (140 atoms): 112 s on 8 vCPUs (AMD EPYC).", "r²SCAN relaxation and search for lower states, in the DFT code, 2 runs (138 atoms): 119 to 120 s each on 8 vCPUs (AMD EPYC)."]}